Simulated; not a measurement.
{"formula": "K2Zr6O13", "space_group": "C2/m", "property": "effective masses", "method": {"name": "r²SCAN without spin–orbit coupling or phonons, as the bare bands' conductivity masses, averaged over each edge's carriers at 300 K", "program": "The DFT code and BoltzTraP2 26.3.1", "known_error": "We have no test on bands as narrow as its holes', whose masses depend strongly on the functional, and whose real carriers often hop as small polarons, while in our tests the electrons' masses of 12 semiconductors were 8% off HSE06's."}, "notes": ["A carrier's mass is the harmonic mean over directions.", "The distance to the next band is the least at one k-point, among the states within 0.1 eV of the edge.", "Coordinates of k are in the reciprocal axes of the conventional cell.", "The remaining notes are on the crystal's structure and ground state.", "The gap in r²SCAN is typically 20 to 30% too narrow, by our tests."], "structure": {"cell": {"a": 16.778, "b": 3.995, "c": 9.901, "beta": 98.94}, "sites": [["K", "4i", 0.4577, 0, 0.251], ["Zr", "4i", 0.1137, 0, 0.0929], ["Zr", "4i", 0.1682, 0, 0.434], ["Zr", "4i", 0.2291, 0, 0.7729], ["O", "2a", 0, 0, 0], ["O", "4i", 0.0752, 0, 0.2884], ["O", "4i", 0.1333, 0, 0.6162], ["O", "4i", 0.1603, 0, 0.9121], ["O", "4i", 0.2368, 0, 0.2453], ["O", "4i", 0.2931, 0, 0.5729], ["O", "4i", 0.3525, 0, 0.8823]], "relaxed_in": "r²SCAN", "starting_structure": "a guess, made by putting other elements into another crystal's structure, and relaxing or resizing it with learned potentials"}, "values": {"electron_mass_mₑ": 2.7, "electron_masses_by_direction_mₑ": {"at 12° from the normal to the bc plane": 1.6, "along b": 3.0, "at 12° from c": 5.4}, "electron_density_of_states_mass_mₑ": 4.7, "effective_density_of_conduction_states_at_300_K_per_cm3": 2.6e+20, "conduction_bottom_at": "zone-boundary point k = (0.5, 0.5, −0.5)", "distance_to_the_next_conduction_band_eV": 0.0, "hole_mass_mₑ": 9.1, "hole_masses_by_direction_mₑ": {"at 16° from c": 6.2, "along b": 10, "at 16° from the normal to the bc plane": 14}, "hole_density_of_states_mass_mₑ": 13, "effective_density_of_valence_states_at_300_K_per_cm3": 1.1e+21, "valence_top_at": "near k = (0.92, 0.25, −0.55)", "distance_to_the_next_valence_band_eV": 0.0}, "ground_state": {"method": "r²SCAN", "program": "dft", "energy_above_hull_meV_per_atom": 35, "magnetic_order": "none"}, "run_times": {"this_property": ["r²SCAN single point with band energies, 6 runs (21 atoms, 36 k-points): from 5 s (bands at 35 k-points) to 34 s (bands at 320 k-points) on 16 vCPUs (AMD EPYC), summing to 1.8 min.", "r²SCAN single point with band energies (21 atoms, 36 k-points, bands at 1 k-point): 11 s on 4 vCPUs (AMD EPYC).", "BoltzTraP2, band interpolation and Boltzmann transport (21 atoms, 10 bands, 622 irreducible k-points): 35 s on 4 vCPUs (AMD EPYC).", "Together these used 32 vCPU-minutes."]}}